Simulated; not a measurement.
{"series": "Adsorption of C4F8 on α-Al₂O₃(0001)", "what_changes": "how the surface is ended", "about": "These values are gathered from the members' own records, and the series may have further members that aren't given here. A pair of members is compared in the methods that have both. The methods disagree on it if two put it in opposite orders, each by more than any stated margin, and it's otherwise too close to tell if one is within that margin. Signs are counted likewise. A percentage is null where the mean size is within the margin. Agreement between methods doesn't show that they're right.", "quantities": [{"quantity": "adsorption energy, in eV", "methods_and_checks": ["Plane-wave PAW DFT, with one adsorbate in a periodic slab's cell. A learned potential proposed the poses, r²SCAN+rVV10 relaxed the best, and the other functionals took its lowest structure, which they relaxed again on metals and left as it was elsewhere, so another form may be lower in them. Each value is for the lowest structure found in which the adsorbate stays whole, counted from the clean slab and the free adsorbate, and is negative for binding. A member that reacted in every start, or in effect in its lowest structure, is missing. Reactions weren't searched for and no barrier was calculated, so a member with no remark on a lower product may be only metastable too. Members can also differ in their cell, as each one's coverage shows, and unlike surfaces in their slab's thickness and in how fully they're ended."], "members": [{"member": "bare α-Al₂O₃(0001)", "note": "0.7 per nm²; F bonded to the surface's Al at 2.06 Å; its class is unchecked against measurements", "r²SCAN+rVV10": -0.68, "rev-vdW-DF2": -0.47, "RPBE-D3": -0.35, "HSE06-D3": -0.55, "ωB97M-V": -0.67}, {"member": "fluorinated α-Al₂O₃(0001), with 15.3 bridging F per nm²", "note": "0.7 per nm²; no bond to the surface; its class is unchecked against measurements", "r²SCAN+rVV10": -0.33, "rev-vdW-DF2": -0.23, "RPBE-D3": -0.19, "HSE06-D3": -0.26, "ωB97M-V": -0.32}, {"member": "hydroxylated α-Al₂O₃(0001), with 15.3 bridging OH per nm²", "note": "0.7 per nm²; hydrogen-bonded; its class is unchecked against measurements", "r²SCAN+rVV10": -0.46, "rev-vdW-DF2": -0.34, "RPBE-D3": -0.32, "HSE06-D3": -0.36, "ωB97M-V": -0.46}], "agreement": {"margin": 0.05, "all methods": {"on_each_member's_sign": {"agree": 3, "disagree": 0}, "on_each_pair's_order": {"agree": 2, "disagree": 0, "too_close_to_tell": 1}}, "rev-vdW-DF2 against r²SCAN+rVV10": {"on_each_member's_sign": {"agree": 3, "disagree": 0}, "on_each_pair's_order": {"agree": 3, "disagree": 0}, "mean_difference": 0.143, "mean_absolute_difference_as_percent_of_the_mean_size": 29.3, "mean_absolute_difference_in_changes_between_members_as_percent_of_their_mean_size": 31.4}, "RPBE-D3 against r²SCAN+rVV10": {"on_each_member's_sign": {"agree": 3, "disagree": 0}, "on_each_pair's_order": {"agree": 2, "disagree": 0, "too_close_to_tell": 1}, "mean_difference": 0.203, "mean_absolute_difference_as_percent_of_the_mean_size": 41.5, "mean_absolute_difference_in_changes_between_members_as_percent_of_their_mean_size": 54.3}, "HSE06-D3 against r²SCAN+rVV10": {"on_each_member's_sign": {"agree": 3, "disagree": 0}, "on_each_pair's_order": {"agree": 3, "disagree": 0}, "mean_difference": 0.1, "mean_absolute_difference_as_percent_of_the_mean_size": 20.4, "mean_absolute_difference_in_changes_between_members_as_percent_of_their_mean_size": 17.1}, "ωB97M-V against r²SCAN+rVV10": {"on_each_member's_sign": {"agree": 3, "disagree": 0}, "on_each_pair's_order": {"agree": 3, "disagree": 0}, "mean_difference": 0.00667, "mean_absolute_difference_as_percent_of_the_mean_size": 1.4, "mean_absolute_difference_in_changes_between_members_as_percent_of_their_mean_size": 2.9}}}]}